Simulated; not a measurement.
{"formula": "Sr2P2TeO9", "space_group": "P-1", "property": "phonon spectrum", "method": {"name": "harmonic phonons by finite displacements in r²SCAN", "program": "The DFT code for the forces and phonopy 4.13 for the interpolation, with our own scripts for the force constants and sums", "known_error": "In our tests of r²SCAN on insulators without moments, the highest optical frequency at Γ, without any longitudinal shift, was typically 1.3% from the measured one (91 crystals) and the entropy at 298 K 1.2% (62), with nine in ten within about 6 and 4%, but one soft polar mode was 30% too low."}, "notes": ["The force constants are from frozen waves at 8 distinct wavevectors, on a superlattice that is at least 13 Å across.", "The LO–TO splitting is from Born charges and ε∞ found by perturbation theory with r²SCAN.", "The optical frequencies at Γ are without the shift of the longitudinal modes.", "The sums over the modes are given whether or not the crystal survives to each temperature, and leave out anharmonicity and thermal expansion.", "An instability between the calculated wavevectors could be missed, as could a weak one to a uniform strain.", "The Debye temperature is that of a Debye spectrum with the same mean frequency, and can lie far from the usual one, which rests on the sound waves.", "The dispersion's lines are in the reciprocal axes of the conventional cell, and run from Γ up to the wave that doubles the primitive cell. A point with * is interpolated, which is least sure for the lowest branches, and can make a real mode imaginary. At ζ = 0 the longitudinal modes have their shift for that direction.", "Wavevectors q are in the reciprocal axes of the conventional cell.", "The values leave out spin–orbit coupling.", "The remaining notes are on the crystal's structure and ground state.", "The gap in r²SCAN is typically 20 to 30% too narrow, by our tests."], "values": {"has_imaginary_modes": false, "highest_frequency_cm-1": 1189, "optical_frequencies_at_gamma_cm-1": [66, 75, 87, 90, 94, 100, 100, 106, 108, 115, 122, 123, 125, 132, 136, 144, 150, 157, 160, 165, 170, 175, 178, 179, 186, 188, 196, 199, 207, 209, 222, 228, 250, 259, 268, 268, 279, 285, 291, 307, 349, 389, 398, 401, 410, 444, 448, 453, 462, 482, 530, 532, 533, 540, 550, 556, 563, 570, 576, 595, 608, 612, 622, 635, 656, 838, 854, 902, 916, 958, 959, 976, 982, 1036, 1060, 1067, 1069, 1104, 1110, 1146, 1177], "highest_longitudinal_frequency_at_gamma_cm-1": 1179, "frequencies_at_zone_boundary_cm-1": {"q = (0, 1/2, 0)": [26, 49, 71, 72, 78, 82, 87, 94, 103, 105, 106, 111, 113, 118, 121, 127, 137, 137, 140, 141, 148, 156, 158, 160, 176, 178, 179, 185, 190, 201, 205, 211, 219, 223, 230, 253, 267, 276, 276, 283, 287, 292, 323, 355, 390, 397, 402, 410, 451, 454, 461, 477, 487, 518, 533, 534, 548, 556, 561, 566, 571, 574, 592, 612, 622, 625, 641, 656, 848, 852, 901, 927, 957, 965, 970, 1018, 1047, 1055, 1066, 1067, 1119, 1139, 1148, 1176], "q = (1/2, 0, 0)": [37, 54, 75, 75, 84, 84, 90, 93, 99, 104, 107, 111, 118, 126, 127, 132, 135, 140, 144, 158, 158, 164, 167, 170, 175, 181, 182, 186, 192, 194, 201, 208, 213, 224, 225, 247, 261, 266, 278, 282, 289, 296, 306, 351, 391, 397, 398, 404, 445, 448, 450, 452, 485, 530, 530, 535, 535, 555, 555, 564, 569, 577, 597, 610, 620, 620, 656, 656, 850, 854, 903, 921, 957, 962, 972, 988, 1045, 1058, 1066, 1086, 1110, 1117, 1160, 1178], "q = (1/2, 0, 1/2)": [42, 62, 64, 74, 79, 82, 86, 93, 95, 97, 105, 111, 114, 127, 128, 134, 144, 144, 148, 154, 158, 159, 167, 174, 177, 181, 183, 186, 191, 198, 203, 204, 214, 221, 225, 250, 252, 269, 279, 280, 284, 300, 301, 350, 388, 397, 398, 408, 446, 446, 450, 459, 484, 529, 532, 534, 536, 553, 555, 563, 568, 578, 599, 614, 620, 623, 648, 658, 840, 864, 902, 922, 958, 962, 977, 984, 1051, 1059, 1074, 1080, 1108, 1113, 1145, 1189], "q = (0, 0, 1/2)": [47, 51, 54, 62, 74, 79, 87, 89, 90, 98, 99, 109, 115, 121, 124, 129, 138, 138, 147, 152, 163, 165, 168, 173, 173, 176, 182, 184, 191, 192, 209, 213, 213, 228, 231, 255, 263, 269, 277, 280, 288, 292, 307, 359, 389, 395, 408, 411, 443, 454, 456, 467, 486, 527, 534, 542, 545, 554, 559, 562, 569, 575, 601, 608, 615, 622, 638, 656, 856, 866, 902, 918, 959, 968, 976, 980, 1052, 1057, 1062, 1089, 1103, 1109, 1171, 1176], "q = (0, 1/2, 1/2)": [48, 48, 57, 65, 69, 75, 82, 94, 98, 103, 105, 109, 114, 121, 128, 128, 135, 141, 142, 145, 152, 158, 164, 165, 172, 184, 184, 192, 194, 198, 208, 210, 216, 222, 224, 245, 260, 266, 279, 288, 288, 294, 304, 354, 388, 399, 400, 414, 443, 459, 468, 478, 494, 518, 531, 538, 550, 555, 561, 561, 568, 576, 595, 607, 617, 627, 642, 656, 837, 852, 904, 925, 954, 960, 974, 1020, 1045, 1046, 1070, 1070, 1115, 1120, 1172, 1172], "q = (1/2, 1/2, 1/2)": [65, 66, 78, 79, 85, 88, 91, 101, 101, 104, 106, 112, 113, 117, 124, 128, 134, 135, 146, 148, 156, 157, 168, 170, 172, 176, 183, 187, 194, 197, 202, 205, 213, 215, 232, 253, 260, 270, 278, 281, 290, 301, 306, 354, 388, 393, 400, 401, 448, 451, 460, 474, 482, 520, 530, 536, 542, 556, 558, 566, 570, 575, 595, 615, 618, 627, 651, 657, 843, 847, 903, 931, 954, 962, 971, 1016, 1048, 1049, 1066, 1080, 1109, 1120, 1146, 1184], "q = (1/2, 1/2, 0)": [66, 71, 76, 80, 80, 90, 91, 96, 98, 100, 104, 108, 109, 121, 127, 130, 132, 138, 140, 147, 155, 162, 167, 172, 175, 178, 181, 187, 194, 199, 201, 209, 210, 219, 228, 252, 259, 268, 275, 290, 290, 295, 312, 347, 385, 395, 399, 404, 445, 448, 461, 476, 478, 520, 533, 534, 542, 556, 563, 563, 569, 573, 594, 616, 622, 623, 656, 661, 841, 850, 901, 931, 956, 962, 973, 999, 1040, 1055, 1063, 1089, 1108, 1127, 1155, 1177]}, "dispersion_cm-1": {"(ζ, 0, 0)": {"ζ = 0": [0, 0, 0, 66, 75, 87, 93, 94, 100, 101, 108, 109, 115, 122, 123, 126, 132, 138, 149, 150, 160, 165, 168, 170, 175, 178, 186, 186, 195, 197, 199, 208, 209, 228, 236, 250, 260, 268, 279, 285, 289, 295, 307, 352, 389, 398, 401, 410, 444, 450, 453, 462, 484, 530, 532, 537, 540, 552, 556, 563, 573, 576, 596, 608, 612, 622, 654, 656, 850, 854, 903, 917, 958, 961, 976, 982, 1049, 1060, 1067, 1087, 1110, 1116, 1162, 1177], "ζ = 1/4*": [23, 37, 57, 70, 81, 83, 91, 96, 102, 104, 106, 109, 116, 118, 128, 132, 133, 136, 148, 151, 161, 163, 168, 170, 173, 179, 181, 189, 195, 198, 201, 205, 212, 222, 235, 246, 263, 267, 279, 283, 288, 296, 306, 351, 390, 397, 400, 407, 444, 449, 452, 458, 485, 529, 532, 535, 538, 553, 556, 564, 571, 577, 597, 609, 616, 621, 655, 656, 850, 855, 903, 919, 957, 962, 974, 985, 1046, 1061, 1066, 1086, 1109, 1117, 1161, 1178], "ζ = 1/2": [37, 54, 75, 75, 84, 84, 90, 93, 99, 104, 107, 111, 118, 126, 127, 132, 135, 140, 144, 158, 158, 164, 167, 170, 175, 181, 182, 186, 192, 194, 201, 208, 213, 224, 225, 247, 261, 266, 278, 282, 289, 296, 306, 351, 391, 397, 398, 404, 445, 448, 450, 452, 485, 530, 530, 535, 535, 555, 555, 564, 569, 577, 597, 610, 620, 620, 656, 656, 850, 854, 903, 921, 957, 962, 972, 988, 1045, 1058, 1066, 1086, 1110, 1117, 1160, 1178]}, "(0, ζ, 0)": {"ζ = 0": [0, 0, 0, 71, 75, 87, 90, 94, 99, 100, 106, 108, 115, 123, 124, 126, 132, 136, 147, 150, 159, 160, 167, 170, 175, 178, 186, 186, 188, 199, 205, 209, 214, 223, 228, 250, 260, 268, 279, 285, 291, 307, 326, 359, 389, 398, 401, 410, 444, 448, 462, 475, 486, 530, 533, 533, 540, 556, 558, 563, 570, 576, 608, 608, 621, 622, 640, 656, 850, 854, 903, 924, 958, 964, 976, 1012, 1047, 1060, 1067, 1071, 1110, 1138, 1149, 1177], "ζ = 1/4*": [17, 39, 61, 67, 75, 81, 88, 90, 98, 101, 107, 109, 114, 120, 122, 126, 133, 139, 142, 148, 155, 160, 164, 170, 173, 177, 179, 185, 191, 203, 205, 209, 216, 221, 230, 253, 259, 275, 277, 285, 288, 300, 324, 357, 389, 398, 400, 410, 449, 451, 458, 479, 486, 523, 533, 534, 544, 555, 559, 564, 569, 575, 599, 612, 621, 625, 640, 656, 849, 854, 902, 925, 958, 965, 972, 1016, 1046, 1061, 1063, 1070, 1114, 1139, 1149, 1177], "ζ = 1/2": [26, 49, 71, 72, 78, 82, 87, 94, 103, 105, 106, 111, 113, 118, 121, 127, 137, 137, 140, 141, 148, 156, 158, 160, 176, 178, 179, 185, 190, 201, 205, 211, 219, 223, 230, 253, 267, 276, 276, 283, 287, 292, 323, 355, 390, 397, 402, 410, 451, 454, 461, 477, 487, 518, 533, 534, 548, 556, 561, 566, 571, 574, 592, 612, 622, 625, 641, 656, 848, 852, 901, 927, 957, 965, 970, 1018, 1047, 1055, 1066, 1067, 1119, 1139, 1148, 1176]}, "(0, 0, ζ)": {"ζ = 0": [0, 0, 0, 72, 75, 87, 90, 94, 99, 100, 106, 108, 115, 122, 123, 126, 132, 144, 148, 150, 158, 160, 170, 175, 177, 178, 182, 186, 190, 197, 199, 209, 221, 228, 229, 250, 266, 268, 279, 284, 285, 296, 307, 359, 389, 398, 406, 411, 444, 450, 460, 462, 487, 530, 533, 540, 543, 556, 558, 563, 570, 576, 601, 608, 614, 622, 639, 656, 854, 866, 903, 917, 958, 970, 976, 982, 1043, 1060, 1067, 1085, 1105, 1110, 1170, 1177], "ζ = 1/4*": [27, 28, 43, 68, 75, 83, 86, 95, 96, 98, 102, 112, 115, 120, 123, 126, 131, 145, 148, 152, 163, 163, 170, 173, 175, 176, 178, 187, 190, 194, 203, 210, 220, 229, 229, 252, 265, 268, 277, 282, 287, 294, 307, 359, 389, 396, 407, 411, 444, 452, 458, 465, 486, 528, 534, 541, 544, 554, 558, 562, 570, 575, 601, 608, 614, 622, 638, 656, 855, 866, 902, 917, 958, 969, 976, 981, 1046, 1061, 1064, 1087, 1104, 1110, 1171, 1177], "ζ = 1/2": [47, 51, 54, 62, 74, 79, 87, 89, 90, 98, 99, 109, 115, 121, 124, 129, 138, 138, 147, 152, 163, 165, 168, 173, 173, 176, 182, 184, 191, 192, 209, 213, 213, 228, 231, 255, 263, 269, 277, 280, 288, 292, 307, 359, 389, 395, 408, 411, 443, 454, 456, 467, 486, 527, 534, 542, 545, 554, 559, 562, 569, 575, 601, 608, 615, 622, 638, 656, 856, 866, 902, 918, 959, 968, 976, 980, 1052, 1057, 1062, 1089, 1103, 1109, 1171, 1176]}}, "density_of_states": {"bin_width_cm-1": 100, "percent_of_modes": [11, 24, 14, 5, 8, 12, 6, 0, 2, 7, 5, 5]}, "mean_frequency_cm-1": 432, "mean_frequency_by_element_cm-1": {"Sr": 123, "P": 637, "Te": 185, "O": 483}, "debye_temperature_of_the_mean_frequency_K": 830, "widest_gap_cm-1": 168, "branch_groups": [{"branches": 43, "range_cm-1": [0, 326], "kinetic_energy_percent": {"O": 50, "Sr": 28, "Te": 13}}, {"branches": 1, "range_cm-1": [347, 371], "kinetic_energy_percent": {"O": 83, "Te": 10}}, {"branches": 4, "range_cm-1": [385, 414], "kinetic_energy_percent": {"O": 98}}, {"branches": 5, "range_cm-1": [442, 494], "kinetic_energy_percent": {"O": 93}}, {"branches": 9, "range_cm-1": [518, 580], "kinetic_energy_percent": {"O": 78, "P": 21}}, {"branches": 6, "range_cm-1": [591, 669], "kinetic_energy_percent": {"O": 84, "P": 13}}, {"branches": 2, "range_cm-1": [837, 879], "kinetic_energy_percent": {"O": 71, "P": 28}}, {"branches": 1, "range_cm-1": [901, 905], "kinetic_energy_percent": {"O": 69, "P": 30}}, {"branches": 1, "range_cm-1": [916, 935], "kinetic_energy_percent": {"O": 84, "P": 16}}, {"branches": 4, "range_cm-1": [954, 1026], "kinetic_energy_percent": {"O": 83, "P": 16}}, {"branches": 8, "range_cm-1": [1036, 1189], "kinetic_energy_percent": {"O": 58, "P": 42}}], "zero_point_energy_meV_per_atom": 80.4, "vibrational_free_energy_meV_per_atom": {"50 K": 80, "100 K": 78, "200 K": 68, "298 K": 50, "600 K": -36, "1000 K": -203}, "vibrational_entropy_J_per_K_mol_atoms": {"50 K": 1.8, "100 K": 6.0, "200 K": 13.8, "298 K": 20.0, "600 K": 34.0, "1000 K": 45.8}, "isochoric_heat_capacity_J_per_K_mol_atoms": {"50 K": 3.7, "100 K": 8.5, "200 K": 14.1, "298 K": 17.4, "600 K": 22.1, "1000 K": 23.8}, "isochoric_specific_heat_at_298_K_J_per_g_K": 0.479, "mean_on_site_force_constant_N_per_m": {"Sr": 97, "P": 1008, "Te": 389, "O": 310}, "rms_displacement_along_one_axis_at_298_K_Å": {"Sr": 0.101, "P": 0.083, "Te": 0.08, "O": 0.109}, "rms_displacement_along_one_axis_at_0_K_Å": {"Sr": 0.043, "P": 0.042, "Te": 0.033, "O": 0.061}, "rms_displacement_by_axis_at_298_K_Å": {"Sr": {"a": 0.103, "b": 0.099, "c": 0.101}, "P": {"a": 0.082, "b": 0.084, "c": 0.079}, "Te": {"a": 0.076, "b": 0.079, "c": 0.08}, "O": {"a": 0.108, "b": 0.107, "c": 0.107}}}, "structure": {"cell": {"a": 6.703, "b": 7.269, "c": 8.617, "alpha": 77.71, "beta": 78.83, "gamma": 72.8}, "sites": [["Sr", "2i", 0.1, 0.3766, 0.2433], ["Sr", "2i", 0.3723, 0.8016, 0.4228], ["P", "2i", 0.1327, 0.1309, 0.6383], ["P", "2i", 0.3757, 0.518, 0.8161], ["Te", "2i", 0.344, 0.8959, 0.9576], ["O", "2i", 0.0554, 0.6906, 0.356], ["O", "2i", 0.0667, 0.9406, 0.6711], ["O", "2i", 0.1871, 0.54, 0.9447], ["O", "2i", 0.2816, 0.149, 0.4785], ["O", "2i", 0.2793, 0.1216, 0.7678], ["O", "2i", 0.3243, 0.5267, 0.6496], ["O", "2i", 0.3692, 0.0807, 0.1028], ["O", "2i", 0.4502, 0.6754, 0.15], ["O", "2i", 0.4842, 0.686, 0.8078]], "relaxed_in": "r²SCAN", "starting_structure": "a guess, made by putting other elements into another crystal's structure, and relaxing or resizing it with learned potentials"}, "ground_state": {"method": "r²SCAN", "program": "dft", "energy_above_hull_meV_per_atom": 0, "magnetic_order": "none"}, "notes_on_the_results": {"notes": ["The zone's boundary is listed only where a wave doubles the cell. The softest mode there has 46% of its kinetic energy on Sr, 31% on O, 12% on P and 11% on Te. O moves furthest."]}, "run_times": {"this_property": ["r²SCAN single point, 379 runs: from 8 s (28 atoms, 32 k-points) to 52 s (56 atoms, 16 k-points) on 16 vCPUs (Intel Xeon), summing to 2.7 h.", "r²SCAN DFPT permittivity and Born charges with their ground state (28 atoms, 32 k-points, further k-points of its own for the field's response): 48 s on 16 vCPUs (Intel Xeon).", "phonopy, phonon spectrum and thermal properties from given force constants (28 atoms): 14 s on 4 vCPUs (AMD EPYC).", "phonopy, phonon density of states from given force constants (28 atoms): 5 s on 4 vCPUs (AMD EPYC).", "phonopy, phonon dispersion from given force constants (28 atoms): 1 s on 4 vCPUs (AMD EPYC).", "Together these used 44 vCPU-hours."]}}